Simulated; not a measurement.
{"formula": "Fr3SeF7", "space_group": "P4/mbm", "property": "orbital make-up of the electronic states", "method": {"name": "r²SCAN, with Löwdin's projections of the states", "program": "our DFT code", "known_error": "In our tests on 61 crystals, our DFT code and VASP agreed within 0.05 eV on a centre and 1 point on a share nine times in ten, but another choice of orbitals often changes a share by 10 to 60% of itself, and typically moves a centre by 0.1 eV, or by 0.3 for an early metal's d and 0.7 for a metal's p."}, "notes": ["Our DFT code projects the states on free atoms' orbitals, made orthogonal by Löwdin's method, and our own script averages over energy, so counts and shares are approximate.", "A shell's centre is the mean energy of the middle 80% of its filled states, over all its element's atoms, and its marks are the means around their 10% and 90% points. Its count includes its share of the bonds, so a formally empty shell has one too.", "What a shell has below the lowest energy that is counted, as in the 2s bands of N, O and F, is left out, so its count can be short.", "Energies are from the valence-band top, and states are counted down to −12 eV. A shell may have gaps between its marks, so its centre is a mean and needn't be a level. Weight in a distant band can pull a mark far out, and the centre too.", "The shares of the highest filled and the lowest empty state are means over any states that are degenerate with them. Those within 0.3 eV can differ, since a flatter band nearby can outweigh that state.", "The rest of the states lies in shells that aren't named, such as most elements' outer s, or in no orbital, as between the atoms. Most metals' empty p shells aren't projected on, so their neighbours' counts and shares take in part of that weight.", "These states are calculated without spin–orbit coupling, which would split Se 4p.", "The remaining notes are on the crystal's structure and ground state.", "Nearly all the compounds of Fr from which the hull is built are copies of like elements' compounds, so a missing competing phase is likelier than usual.", "The gap of a halide in r²SCAN is typically 25 to 35% too narrow, by our tests.", "With spin–orbit coupling a gap in r²SCAN is usually too narrow, so it needn't be nearer the real one than the gap without."], "structure": {"cell": {"a": 8.635, "c": 6.522}, "sites": [["Fr", "2a", 0, 0, 0], ["Fr", "4h", 0.1913, 0.6913, 0.5], ["Se", "2d", 0, 0.5, 0], ["F", "2b", 0, 0, 0.5], ["F", "4g", 0.1592, 0.6592, 0], ["F", "8k", 0.3886, 0.8886, 0.2137]], "relaxed_in": "r²SCAN", "starting_structure": "a guess, made by putting other elements into another crystal's structure, with its cell estimated from like compounds, by learned potentials and a fit to DFT's volumes"}, "values": {"filled_shells": {"Se 4p": {"electrons_per_atom": 1.7, "centre_eV": -6.42, "lower_mark_eV": -6.6, "upper_mark_eV": -5.6}, "F 2p": {"electrons_per_atom": 5.6, "centre_eV": -2.91, "lower_mark_eV": -5.7, "upper_mark_eV": -0.4}}, "shares_within_0.3_eV_of_the_valence_band_top_percent": {"F 2p": 84, "the rest": 16}, "shares_within_0.3_eV_of_the_conduction_band_bottom_percent": {"Se 4p": 59, "F 2p": 29, "the rest": 12}, "shares_of_the_highest_filled_state_percent": {"F 2p": 74, "the rest": 26}, "shares_of_the_lowest_empty_state_percent": {"Se 4p": 57, "F 2p": 27, "the rest": 16}}, "ground_state": {"method": "r²SCAN", "program": "our DFT code", "energy_above_hull_meV_per_atom": 0, "magnetic_order": "none"}, "run_times": {"this_property": ["Our DFT code, r²SCAN single point with density of states (22 atoms, 36 k-points, 441-point k-mesh for the density of states): 21 s on 16 vCPUs (AMD EPYC)."]}}